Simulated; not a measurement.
{"series": "Ideal strengths of D0₂₂ TaAl3", "what_changes": "the load", "about": "These values are gathered from the members' own records, and the series may have further members that aren't given here. A pair of members is compared in the methods that have both. The methods disagree on it if two put it in opposite orders, each by more than any stated margin, and it's otherwise too close to tell if one is within that margin. Signs are counted likewise. A percentage is null where the mean size is within the margin. Agreement between methods doesn't show that they're right.", "quantities": [{"quantity": "the peak stress, in GPa", "methods_and_checks": [{"for": ["tension along [0 0 1]", "tension along [1 0 0]", "tension along [1 0 1]", "tension along [1 1 0]", "tension along [1 1 1]"], "about": "The ideal strength is the first peak of the true stress against the engineering strain, along a path that keeps the cell's periodicity and the symmetry that the load leaves. It is an upper bound for a crystal with no defects, and real ones usually fail far below it. Each functional followed its own path in VASP 6.6.1 (a patched build). On the cases calculated so far, the main method missed its check against published measurements, most of them taken from abstracts or at second hand: the limit in tension should be at least the strength of the best whiskers, nanowires and sheets, and was 2.4 times that at the median of 31 axes. But it was over 10% below in 5, mostly fcc metals along [1 1 0], whose measurements are themselves doubtful. Over all, the order was right in 84% of the pairs whose measurements differ by over 30%."}, {"for": ["compression along [0 0 1]", "compression along [1 0 0]", "compression along [1 1 0]", "uniaxial strain normal to (0 0 1)", "uniaxial strain normal to (1 0 0)", "uniaxial strain normal to (1 1 0)", "biaxial tension in (0 0 1)", "biaxial tension in (1 0 0)", "biaxial tension in (1 1 0)", "hydrostatic tension"], "about": "The ideal strength is the first peak of the true stress against the engineering strain, along a path that keeps the cell's periodicity and the symmetry that the load leaves. It is an upper bound for a crystal with no defects, and real ones usually fail far below it. Each functional followed its own path in VASP 6.6.1 (a patched build). Values of this sort haven't been checked against measurements."}, {"for": ["shear on (0 0 1) along [0 1 0]", "shear on (0 0 1) along [1 1 0]", "shear on (0 1 0) along [1 0 0]", "shear on (1 1 0) along [1 -1 0]", "shear on (1 1 0) along [1 -1 1]"], "about": "The ideal strength is the first peak of the true stress against the engineering strain, along a path that keeps the cell's periodicity and the symmetry that the load leaves. It is an upper bound for a crystal with no defects, and real ones usually fail far below it. Each functional followed its own path in VASP 6.6.1 (a patched build). On the cases calculated so far, the main method missed its check against published measurements, most of them taken from abstracts or at second hand: a crystal's lowest limit in shear differed from the stress at an indenter's first pop-in by 38% (1.9 GPa) at the median of 22 crystals, and was the higher in 12, and the order was right in 83% of the pairs whose measurements differ by over 30%."}], "members": [{"member": "tension along [0 0 1]", "note": "In r²SCAN the path becomes unstable at about 15.4% strain and 29.4 GPa, which is 88% of its highest stress, by a soft phonon at q = (0.5, 0.5, 0). Beyond that the crystal would leave this path. It may fail there, or turn into a less symmetric form that carries more, which wasn't followed.", "r2SCAN": 33.3, "PBEsol": 31.6, "RPBE": 28.2}, {"member": "tension along [1 0 0]", "note": "In r²SCAN the path becomes unstable at about 13.5% strain and 23.1 GPa, which is 98% of its highest stress, by a soft phonon at q = (0.5, 0.5, 0). Beyond that the crystal would leave this path. It may fail there, or turn into a less symmetric form that carries more, which wasn't followed.", "r2SCAN": 23.6, "PBEsol": 20.6, "RPBE": 19.2}, {"member": "tension along [1 0 1]", "r2SCAN": 21.2, "PBEsol": 19.2, "RPBE": 17.4}, {"member": "tension along [1 1 0]", "r2SCAN": 25.6, "PBEsol": 23.8, "RPBE": 21.3}, {"member": "tension along [1 1 1]", "note": "In r²SCAN the path becomes unstable at about 13.9% strain and 21.7 GPa, which is 94% of its highest stress, by a soft phonon at q = (0.5, -0.5, 0). Beyond that the crystal would leave this path. It may fail there, or turn into a less symmetric form that carries more, which wasn't followed.", "r2SCAN": 23.1, "PBEsol": 21.8, "RPBE": 19.4}, {"member": "compression along [0 0 1]", "r2SCAN": 35.6, "PBEsol": 33.3, "RPBE": 31.6}, {"member": "compression along [1 0 0]", "r2SCAN": 21.4, "PBEsol": 19.5, "RPBE": 18.2}, {"member": "compression along [1 1 0]", "note": "In r²SCAN the path becomes unstable at about 12.9% strain and 74.5 GPa, which is 20% of its highest stress, by a soft phonon at q = (0.5, -0.5, 0). Beyond that the crystal would leave this path. It may fail there, or turn into a less symmetric form that carries more, which wasn't followed. In r²SCAN there is no peak. The stress hadn't clearly fallen at a strain of 30.0%, where the path was ended. Its highest was 374.8 GPa. In PBEsol there is no peak. The stress hadn't clearly fallen at a strain of 30.0%, where the path was ended. Its highest was 367.0 GPa. In RPBE there is no peak. The stress hadn't clearly fallen at a strain of 30.0%, where the path was ended. Its highest was 338.7 GPa."}, {"member": "shear on (0 0 1) along [0 1 0]", "note": "In r²SCAN the path becomes unstable at about 21.4% strain and 18.2 GPa, which is 92% of its highest stress, by a soft phonon at q = (0.5, 0.5, 0). Beyond that the crystal would leave this path. It may fail there, or turn into a less symmetric form that carries more, which wasn't followed.", "r2SCAN": 19.8, "PBEsol": 17.8, "RPBE": 16.0}, {"member": "shear on (0 0 1) along [1 1 0]", "note": "In r²SCAN the path becomes unstable at about 20.0% strain and 17.4 GPa, which is 98% of its highest stress, by a soft phonon at q = (0.5, -0.5, 0). Beyond that the crystal would leave this path. It may fail there, or turn into a less symmetric form that carries more, which wasn't followed.", "r2SCAN": 17.8, "PBEsol": 16.6, "RPBE": 14.8}, {"member": "shear on (0 1 0) along [1 0 0]", "r2SCAN": 25.0, "PBEsol": 23.4, "RPBE": 20.9}, {"member": "shear on (1 1 0) along [1 -1 0]", "note": "In r²SCAN the path becomes unstable at about 16.4% strain and 11.1 GPa, which is 96% of its highest stress, by a soft phonon at q = (0.5, -0.5, 0). Beyond that the crystal would leave this path. It may fail there, or turn into a less symmetric form that carries more, which wasn't followed.", "r2SCAN": 11.6, "PBEsol": 10.3, "RPBE": 9.62}, {"member": "shear on (1 1 0) along [1 -1 1]", "note": "In r²SCAN the path becomes unstable at about 19.4% strain and 15.0 GPa, which is 97% of its highest stress, by a soft phonon at q = (0.333, -0.333, 0.667). Beyond that the crystal would leave this path. It may fail there, or turn into a less symmetric form that carries more, which wasn't followed.", "r2SCAN": 15.5, "PBEsol": 13.8, "RPBE": 12.6}, {"member": "uniaxial strain normal to (0 0 1)", "note": "In r²SCAN the path becomes unstable at about 15.6% strain and 29.2 GPa, which is 90% of its highest stress, by a soft phonon at q = (0.5, 0.5, 0). Beyond that the crystal would leave this path. It may fail there, or turn into a less symmetric form that carries more, which wasn't followed.", "r2SCAN": 32.6, "PBEsol": 31.0, "RPBE": 27.7}, {"member": "uniaxial strain normal to (1 0 0)", "note": "In r²SCAN the path becomes unstable at about 15.5% strain and 28.0 GPa, which is 87% of its highest stress, by a soft phonon at q = (0, 0, 1). Beyond that the crystal would leave this path. It may fail there, or turn into a less symmetric form that carries more, which wasn't followed.", "r2SCAN": 32.2, "PBEsol": 29.3, "RPBE": 26.8}, {"member": "uniaxial strain normal to (1 1 0)", "r2SCAN": 27.6, "PBEsol": 26.0, "RPBE": 23.2}, {"member": "biaxial tension in (0 0 1)", "r2SCAN": 23.3, "PBEsol": 21.6, "RPBE": 20.0}, {"member": "biaxial tension in (1 0 0)", "note": "In r²SCAN the path becomes unstable at about 8.3% strain and 15.9 GPa, which is 95% of its highest stress, by a soft phonon at q = (0.5, 0.5, 0). Beyond that the crystal would leave this path. It may fail there, or turn into a less symmetric form that carries more, which wasn't followed.", "r2SCAN": 16.7, "PBEsol": 15.1, "RPBE": 13.9}, {"member": "biaxial tension in (1 1 0)", "note": "In r²SCAN the path becomes unstable at about 13.4% strain and 24.7 GPa, which is 95% of its highest stress, by a soft phonon at q = (0.5, -0.5, 0). Beyond that the crystal would leave this path. It may fail there, or turn into a less symmetric form that carries more, which wasn't followed.", "r2SCAN": 26.0, "PBEsol": 25.1, "RPBE": 22.5}, {"member": "hydrostatic tension", "r2SCAN": 24.6, "PBEsol": 23.6, "RPBE": 21.4}], "agreement": {"margin": 0.2, "all methods": {"on_each_member's_sign": {"agree": 19, "disagree": 0}, "on_each_pair's_order": {"agree": 165, "disagree": 3, "too_close_to_tell": 3}}, "PBEsol against r2SCAN": {"on_each_member's_sign": {"agree": 19, "disagree": 0}, "on_each_pair's_order": {"agree": 165, "disagree": 2, "too_close_to_tell": 4}, "mean_difference": -1.74, "mean_absolute_difference_as_percent_of_the_mean_size": 7.3, "mean_absolute_difference_in_changes_between_members_as_percent_of_their_mean_size": 8.2}, "RPBE against r2SCAN": {"on_each_member's_sign": {"agree": 19, "disagree": 0}, "on_each_pair's_order": {"agree": 165, "disagree": 2, "too_close_to_tell": 4}, "mean_difference": -3.78, "mean_absolute_difference_as_percent_of_the_mean_size": 15.7, "mean_absolute_difference_in_changes_between_members_as_percent_of_their_mean_size": 13.5}}}, {"quantity": "the strain at the peak, in per cent", "methods_and_checks": [{"for": ["tension along [0 0 1]", "tension along [1 0 0]", "tension along [1 0 1]", "tension along [1 1 0]", "tension along [1 1 1]"], "about": "The ideal strength is the first peak of the true stress against the engineering strain, along a path that keeps the cell's periodicity and the symmetry that the load leaves. It is an upper bound for a crystal with no defects, and real ones usually fail far below it. Each functional followed its own path in VASP 6.6.1 (a patched build). On the cases calculated so far, the main method missed its check against published measurements, most of them taken from abstracts or at second hand: the limit in tension should be at least the strength of the best whiskers, nanowires and sheets, and was 2.4 times that at the median of 31 axes. But it was over 10% below in 5, mostly fcc metals along [1 1 0], whose measurements are themselves doubtful. Over all, the order was right in 84% of the pairs whose measurements differ by over 30%."}, {"for": ["compression along [0 0 1]", "compression along [1 0 0]", "compression along [1 1 0]", "uniaxial strain normal to (0 0 1)", "uniaxial strain normal to (1 0 0)", "uniaxial strain normal to (1 1 0)", "biaxial tension in (0 0 1)", "biaxial tension in (1 0 0)", "biaxial tension in (1 1 0)", "hydrostatic tension"], "about": "The ideal strength is the first peak of the true stress against the engineering strain, along a path that keeps the cell's periodicity and the symmetry that the load leaves. It is an upper bound for a crystal with no defects, and real ones usually fail far below it. Each functional followed its own path in VASP 6.6.1 (a patched build). Values of this sort haven't been checked against measurements."}, {"for": ["shear on (0 0 1) along [0 1 0]", "shear on (0 0 1) along [1 1 0]", "shear on (0 1 0) along [1 0 0]", "shear on (1 1 0) along [1 -1 0]", "shear on (1 1 0) along [1 -1 1]"], "about": "The ideal strength is the first peak of the true stress against the engineering strain, along a path that keeps the cell's periodicity and the symmetry that the load leaves. It is an upper bound for a crystal with no defects, and real ones usually fail far below it. Each functional followed its own path in VASP 6.6.1 (a patched build). On the cases calculated so far, the main method missed its check against published measurements, most of them taken from abstracts or at second hand: a crystal's lowest limit in shear differed from the stress at an indenter's first pop-in by 38% (1.9 GPa) at the median of 22 crystals, and was the higher in 12, and the order was right in 83% of the pairs whose measurements differ by over 30%."}], "members": [{"member": "tension along [0 0 1]", "note": "In r²SCAN the path becomes unstable at about 15.4% strain and 29.4 GPa, which is 88% of its highest stress, by a soft phonon at q = (0.5, 0.5, 0). Beyond that the crystal would leave this path. It may fail there, or turn into a less symmetric form that carries more, which wasn't followed.", "r2SCAN": 25.0, "PBEsol": 25.0, "RPBE": 25.0}, {"member": "tension along [1 0 0]", "note": "In r²SCAN the path becomes unstable at about 13.5% strain and 23.1 GPa, which is 98% of its highest stress, by a soft phonon at q = (0.5, 0.5, 0). Beyond that the crystal would leave this path. It may fail there, or turn into a less symmetric form that carries more, which wasn't followed.", "r2SCAN": 14.6, "PBEsol": 13.8, "RPBE": 13.8}, {"member": "tension along [1 0 1]", "r2SCAN": 15.0, "PBEsol": 15.0, "RPBE": 15.0}, {"member": "tension along [1 1 0]", "r2SCAN": 17.5, "PBEsol": 17.5, "RPBE": 17.5}, {"member": "tension along [1 1 1]", "note": "In r²SCAN the path becomes unstable at about 13.9% strain and 21.7 GPa, which is 94% of its highest stress, by a soft phonon at q = (0.5, -0.5, 0). Beyond that the crystal would leave this path. It may fail there, or turn into a less symmetric form that carries more, which wasn't followed.", "r2SCAN": 25.0, "PBEsol": 25.0, "RPBE": 25.0}, {"member": "compression along [0 0 1]", "r2SCAN": 14.0, "PBEsol": 13.2, "RPBE": 14.0}, {"member": "compression along [1 0 0]", "r2SCAN": 11.6, "PBEsol": 11.0, "RPBE": 11.0}, {"member": "compression along [1 1 0]", "note": "In r²SCAN the path becomes unstable at about 12.9% strain and 74.5 GPa, which is 20% of its highest stress, by a soft phonon at q = (0.5, -0.5, 0). Beyond that the crystal would leave this path. It may fail there, or turn into a less symmetric form that carries more, which wasn't followed. In r²SCAN there is no peak. The stress hadn't clearly fallen at a strain of 30.0%, where the path was ended. Its highest was 374.8 GPa. In PBEsol there is no peak. The stress hadn't clearly fallen at a strain of 30.0%, where the path was ended. Its highest was 367.0 GPa. In RPBE there is no peak. The stress hadn't clearly fallen at a strain of 30.0%, where the path was ended. Its highest was 338.7 GPa."}, {"member": "shear on (0 0 1) along [0 1 0]", "note": "In r²SCAN the path becomes unstable at about 21.4% strain and 18.2 GPa, which is 92% of its highest stress, by a soft phonon at q = (0.5, 0.5, 0). Beyond that the crystal would leave this path. It may fail there, or turn into a less symmetric form that carries more, which wasn't followed.", "r2SCAN": 30.0, "PBEsol": 28.0, "RPBE": 28.0}, {"member": "shear on (0 0 1) along [1 1 0]", "note": "In r²SCAN the path becomes unstable at about 20.0% strain and 17.4 GPa, which is 98% of its highest stress, by a soft phonon at q = (0.5, -0.5, 0). Beyond that the crystal would leave this path. It may fail there, or turn into a less symmetric form that carries more, which wasn't followed.", "r2SCAN": 24.5, "PBEsol": 24.5, "RPBE": 24.5}, {"member": "shear on (0 1 0) along [1 0 0]", "r2SCAN": 24.5, "PBEsol": 24.5, "RPBE": 24.5}, {"member": "shear on (1 1 0) along [1 -1 0]", "note": "In r²SCAN the path becomes unstable at about 16.4% strain and 11.1 GPa, which is 96% of its highest stress, by a soft phonon at q = (0.5, -0.5, 0). Beyond that the crystal would leave this path. It may fail there, or turn into a less symmetric form that carries more, which wasn't followed.", "r2SCAN": 18.8, "PBEsol": 17.5, "RPBE": 17.5}, {"member": "shear on (1 1 0) along [1 -1 1]", "note": "In r²SCAN the path becomes unstable at about 19.4% strain and 15.0 GPa, which is 97% of its highest stress, by a soft phonon at q = (0.333, -0.333, 0.667). Beyond that the crystal would leave this path. It may fail there, or turn into a less symmetric form that carries more, which wasn't followed.", "r2SCAN": 21.0, "PBEsol": 21.0, "RPBE": 21.0}, {"member": "uniaxial strain normal to (0 0 1)", "note": "In r²SCAN the path becomes unstable at about 15.6% strain and 29.2 GPa, which is 90% of its highest stress, by a soft phonon at q = (0.5, 0.5, 0). Beyond that the crystal would leave this path. It may fail there, or turn into a less symmetric form that carries more, which wasn't followed.", "r2SCAN": 24.0, "PBEsol": 24.0, "RPBE": 24.0}, {"member": "uniaxial strain normal to (1 0 0)", "note": "In r²SCAN the path becomes unstable at about 15.5% strain and 28.0 GPa, which is 87% of its highest stress, by a soft phonon at q = (0, 0, 1). Beyond that the crystal would leave this path. It may fail there, or turn into a less symmetric form that carries more, which wasn't followed.", "r2SCAN": 24.0, "PBEsol": 27.0, "RPBE": 24.0}, {"member": "uniaxial strain normal to (1 1 0)", "r2SCAN": 21.0, "PBEsol": 21.0, "RPBE": 21.0}, {"member": "biaxial tension in (0 0 1)", "r2SCAN": 14.0, "PBEsol": 13.2, "RPBE": 14.0}, {"member": "biaxial tension in (1 0 0)", "note": "In r²SCAN the path becomes unstable at about 8.3% strain and 15.9 GPa, which is 95% of its highest stress, by a soft phonon at q = (0.5, 0.5, 0). Beyond that the crystal would leave this path. It may fail there, or turn into a less symmetric form that carries more, which wasn't followed.", "r2SCAN": 10.0, "PBEsol": 10.0, "RPBE": 10.0}, {"member": "biaxial tension in (1 1 0)", "note": "In r²SCAN the path becomes unstable at about 13.4% strain and 24.7 GPa, which is 95% of its highest stress, by a soft phonon at q = (0.5, -0.5, 0). Beyond that the crystal would leave this path. It may fail there, or turn into a less symmetric form that carries more, which wasn't followed.", "r2SCAN": 18.0, "PBEsol": 18.0, "RPBE": 18.0}, {"member": "hydrostatic tension", "r2SCAN": 16.0, "PBEsol": 16.0, "RPBE": 16.0}], "agreement": {"margin": 2.0, "all methods": {"on_each_member's_sign": {"agree": 19, "disagree": 0}, "on_each_pair's_order": {"agree": 137, "disagree": 0, "too_close_to_tell": 34}}, "PBEsol against r2SCAN": {"on_each_member's_sign": {"agree": 19, "disagree": 0}, "on_each_pair's_order": {"agree": 137, "disagree": 0, "too_close_to_tell": 34}, "mean_difference": -0.174, "mean_absolute_difference_as_percent_of_the_mean_size": 2.5, "mean_absolute_difference_in_changes_between_members_as_percent_of_their_mean_size": 13.2}, "RPBE against r2SCAN": {"on_each_member's_sign": {"agree": 19, "disagree": 0}, "on_each_pair's_order": {"agree": 138, "disagree": 0, "too_close_to_tell": 33}, "mean_difference": -0.247, "mean_absolute_difference_as_percent_of_the_mean_size": 1.3, "mean_absolute_difference_in_changes_between_members_as_percent_of_their_mean_size": 6.9}}}]}